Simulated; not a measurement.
{"formula": "K4RhSbCl12", "space_group": "P4/mmm", "property": "Bader charges", "method": {"name": "r²SCAN+rVV10, with Bader's analysis of the density", "program": "our DFT code", "known_error": "In our tests on over 100 crystals, our DFT code's and VASP's mean charges of an element differed by 0.01 e in the median, and by about 0.3 e at most, in perchlorates, where our DFT code's match a calculation with all the electrons."}, "notes": ["A Bader charge is not an oxidation state: in a salt it's usually smaller, and in an alloy it also counts how the atoms share the space.", "Our own script averages the atoms' charges, and gives any maximum of the density on a bond between two like atoms of a non-metal or metalloid to those atoms.", "The values leave out spin–orbit coupling."], "caution": "The crystal's structure or ground state is in some doubt; see the notes after the results.", "values": {"mean_charges_e": {"K": 0.88, "Rh": 1.01, "Sb": 2.34, "Cl": -0.57}, "mean_basin_volumes_Å3": {"K": 21.5, "Rh": 13.1, "Sb": 12.1, "Cl": 29.5}}, "structure": {"cell": {"a": 6.865, "c": 9.885}, "sites": [["K", "4i", 0, 0.5, 0.2132], ["Rh", "1a", 0, 0, 0], ["Sb", "1d", 0.5, 0.5, 0.5], ["Cl", "2g", 0, 0, 0.2382], ["Cl", "2h", 0.5, 0.5, 0.2576], ["Cl", "4j", 0.2419, 0.2419, 0], ["Cl", "4k", 0.2545, 0.2545, 0.5]], "relaxed_in": "r²SCAN+rVV10", "starting_structure": "a guess, made by putting other elements into another crystal's structure, and relaxing or resizing it with learned potentials"}, "ground_state": {"method": "r²SCAN+rVV10", "program": "our DFT code", "energy_above_hull_meV_per_atom": 0, "magnetic_order": "none"}, "notes_on_the_results": {"notes": ["The remaining notes are on the crystal's structure and ground state.", "In r²SCAN+rVV10, a gap as narrow as this crystal's is often half the real one, or less."]}, "run_times": {"this_property": ["Our DFT code, r²SCAN+rVV10 single point with Bader charges (18 atoms, 96 k-points): 40 s on 4 vCPUs (Intel Xeon)."]}}